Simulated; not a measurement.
{"material": "P-3m1 La₂O₃(0001) on F-43m AlP(111)A", "family": "junctions of semiconductors and insulators", "design": {"substrate": "AlP", "film": "La2O3", "fit": 1}, "method": "One abrupt interface between two stoichiometric slabs in vacuum, at 0 K, with the film strained to the substrate. Indices are on the axes of each space group's standard setting. Each crystal was relaxed beforehand in r²SCAN+rVV10 in VASP. The learned potential PET-MAD ranked its faces and endings, and with D3 chose the arrangement, and but for magnetic metals and some other magnets set the film's thinning and inner displacements and each slab's far face, which DFT holds as they are. r²SCAN+rVV10 in our DFT code (PAW, 480 eV, dipole correction) relaxed up to 6 Å on each side of the interface, and the same atoms of each slab alone, for up to three pairs of endings. The values are those of the pair with the highest work of separation less the cost of its two cuts, which is the potential's less what the bare slabs gain in DFT. Band edges are those of the unstrained bulk crystals in HSE06, plus any spin–orbit shift from r²SCAN in VASP, lined up by the atoms' potentials in each slab's middle, and followed to the interface along any field there.", "check_against_measurements": {"summary": "The valence offsets were compared with published measurements on 103 pairs, whatever face was measured, and the conduction offsets on 40, many of them derived from measured gaps. They were 0.91 and 0.93 eV off (root mean square). Half of the valence offsets were within 0.38 eV, but 19 missed by over 1 eV, and the worst by 3.9 eV. Sorted afterwards, those with a face that is said to be made neutral by a partly filled plane, or with a warning of a field, did no better than predicting no change, and those with a gap of over 6 eV were about 1.2 eV off. The work and the dipole are unchecked. About a fifth of the library was added after this comparison: most of its magnets, ordered alloys and semimetals, every crystal of over 24 atoms, and those with Pr, Nd or a noble gas.", "properties": {"valence offset": {"bar": "missed, with a mean error in a change of 0.92 eV, against a bar of 0.35 and 1.76 for predicting no change", "least_change_taken_as_resolved": "0.95 eV"}, "conduction offset": {"bar": "missed, with a mean error in a change of 0.70 eV, against a bar of 0.35 and 1.42 for predicting no change", "least_change_taken_as_resolved": "0.95 eV"}}}, "known_limit": "Our DFT code often warns that a k-mesh, which is shifted off Γ, lacks the crystal's symmetry. For 107 bulk crystals with that warning, the HSE06 gaps were within 0.1 eV of VASP's. Its effect on the slabs is untested.", "warnings": ["Nothing tests how far the two crystals would react in time, or whether this interface could be grown. Other faces, endings or oxygen contents can give very different values."], "caution": "Some of these results are doubtful; see the notes after them.", "substrate": {"formula": "AlP", "space_group": "F-43m", "lattice_lengths_A": [5.464, 5.464, 5.464], "face": "(111)A", "cells_in_the_ending": 4, "outer_planes_before_relaxing": "Al₃, P₄ at 0.8 Å", "on_the_relaxed_bare_face": "each element's outermost atom lies at a depth of 0.0 Å for Al and 0.1 Å for P", "hse06_gap_eV": 2.27, "r2scan_rvv10_gap_without_spin_orbit_coupling_eV": 1.86, "spin_orbit_coupling_included": false, "bare_ionisation_energy_eV": 5.39, "bare_electron_affinity_eV": 3.12}, "film": {"formula": "La2O3", "space_group": "P-3m1", "lattice_lengths_A": [3.924, 3.924, 6.077], "face": "(0001)", "cells_in_the_ending": 1, "outer_planes_before_relaxing": "O, La at 0.7 Å, O at 2.1 Å", "on_the_relaxed_bare_face": "each element's outermost atom lies at a depth of 0.0 Å for O and 0.7 Å for La", "note": "The lattice lengths are the unstrained crystal's, and the bare levels the strained film's.", "hse06_gap_eV": 5.27, "r2scan_rvv10_gap_without_spin_orbit_coupling_eV": 4.18, "spin_orbit_coupling_included": true, "bare_ionisation_energy_eV": 6.54, "bare_electron_affinity_eV": 1.27}, "fit": "4 cells of La₂O₃(0001) on 4 of AlP(111)A, with [2-1-10] along [10-1], in 51.7 Å² and 116 atoms; the film is strained by −1.6% and −1.6% in the plane and +2.1% along its normal", "values": {"valence_offset_eV": -2.72, "conduction_offset_eV": 0.28, "work_of_separation_J_per_m2": 1.88, "shortest_distance_across_A": 1.84, "interface_dipole_eV": -1.57, "alignment": "straddling (type I), with the lower conduction edge in AlP and the higher valence edge in AlP"}, "standard_errors": {}, "definitions": {"valence_offset_eV": "The film's valence edge less the substrate's.", "conduction_offset_eV": "The film's conduction edge less the substrate's.", "work_of_separation_J_per_m2": "The energy to part the interface into two relaxed slabs, with the film still strained.", "shortest_distance_across_A": "The shortest distance between an atom of the substrate and one of the film.", "interface_dipole_eV": "How far joining raises the film's levels against the substrate's, from where a common vacuum level puts them."}, "search": ["the learned potential PET-MAD, with D3's dispersion, relaxed 32 placings of 2 pairs of endings, and has a work of separation of 2.02 J/m² for this one", "AlP(111)A is made neutral by a partly filled outer plane, and ends, before relaxing and in 4 cells of its face, in Al₃, P₄ at 0.8 Å", "La₂O₃ ends, before relaxing and in one cell of its face, in O, La at 0.7 Å, O at 2.1 Å"], "other_endings": [], "bonding": "shortest distance across 1.84 Å (O–Al, the film's atom first); contacts within 1.17 times their covalent radii and 0.7 Å of both atoms' shortest: O–Al 5.8 per nm² at 1.84 Å, La–P 7.7 per nm² at 3.04–3.22 Å", "structure": {"cell_A": [[7.727, 0.0, 0.0], [3.863, 6.692, 0.0], [0.0, 0.0, 53.76]], "symbols": "Al P P P P Al Al Al Al P P P P Al Al Al Al P P P P Al Al Al Al P P P P Al Al Al Al P P P P Al Al Al Al P P P P Al Al Al Al P P P P Al Al Al O La O La O O La O La O O La O La O O La O La O O La O La O O La O La O O La O La O O La O La O O La O La O O La O La O O La O La O O La O La O", "substrate_atoms": 56, "positions_from_the_learned_potential_A": [[1.93, 1.12, 7.35], [3.77, 2.18, 8.25], [5.79, 5.69, 8.25], [7.82, 2.18, 8.24], [9.66, 5.58, 8.08], [11.44, 6.61, 9.12], [9.66, 3.51, 9.12], [7.87, 6.61, 9.12], [5.79, 3.35, 8.77], [5.79, 3.35, 11.24], [7.73, 6.69, 11.46], [9.66, 3.35, 11.46], [11.58, 6.69, 11.46], [1.93, 1.12, 12.19], [3.86, 4.46, 12.19], [5.8, 1.12, 12.19], [7.73, 4.46, 12.19], [7.73, 4.46, 14.55], [5.8, 1.12, 14.55], [3.86, 4.46, 14.55], [1.93, 1.12, 14.55], [3.86, 2.23, 15.34], [5.8, 5.58, 15.34], [7.73, 2.23, 15.34], [9.66, 5.58, 15.34], [9.66, 5.58, 17.71], [7.73, 2.23, 17.71], [5.8, 5.58, 17.71], [3.86, 2.23, 17.71], [5.8, 3.35, 18.49], [7.73, 6.69, 18.49], [1.93, 3.35, 18.49], [3.86, 6.69, 18.49], [0.0, 0.0, 20.86], [1.93, 3.35, 20.86], [7.73, 6.69, 20.86], [5.8, 3.35, 20.86], [7.73, 4.46, 21.65], [5.8, 1.12, 21.65], [3.86, 4.46, 21.65], [1.93, 1.12, 21.65], [1.92, 1.11, 24.0], [3.87, 4.47, 24.0], [5.8, 1.11, 24.0], [7.73, 4.46, 24.03], [9.67, 5.58, 24.83], [7.73, 2.22, 24.83], [5.78, 5.58, 24.83], [3.86, 2.23, 24.71], [3.87, 2.23, 27.06], [5.65, 5.66, 27.17], [7.73, 2.05, 27.17], [9.81, 5.66, 27.17], [9.58, 3.39, 27.61], [7.73, 6.59, 27.61], [5.88, 3.39, 27.61], [7.74, 2.23, 46.41], [5.8, 3.35, 45.74], [5.81, 1.1, 44.18], [7.74, 2.23, 42.66], [5.81, 3.34, 41.96], [7.74, 2.23, 40.2], [5.81, 3.34, 39.51], [5.81, 1.11, 37.98], [7.74, 2.23, 36.45], [5.81, 3.34, 35.77], [7.74, 2.2, 33.92], [5.77, 3.32, 33.33], [5.59, 1.25, 31.76], [7.73, 2.24, 30.25], [5.82, 3.35, 29.44], [3.87, 2.23, 46.41], [1.94, 3.35, 45.74], [1.95, 1.1, 44.18], [3.87, 2.23, 42.66], [1.94, 3.34, 41.96], [3.87, 2.23, 40.2], [1.94, 3.34, 39.51], [1.94, 1.11, 37.98], [3.87, 2.23, 36.45], [1.94, 3.34, 35.77], [3.87, 2.23, 34.07], [1.97, 3.32, 33.33], [2.17, 1.23, 31.76], [3.87, 2.23, 30.31], [9.65, 3.35, 29.44], [5.81, 5.57, 46.41], [3.87, 6.69, 45.74], [3.88, 4.45, 44.18], [5.8, 5.57, 42.66], [3.88, 6.69, 41.96], [5.81, 5.57, 40.2], [3.87, 6.69, 39.51], [3.87, 4.46, 37.98], [5.81, 5.57, 36.45], [3.87, 6.69, 35.77], [5.78, 5.59, 33.92], [3.87, 6.69, 33.24], [3.88, 4.2, 31.76], [5.81, 5.57, 30.26], [3.87, 6.69, 30.47], [9.67, 5.57, 46.41], [7.74, 6.69, 45.74], [7.74, 4.45, 44.18], [9.67, 5.57, 42.66], [7.74, 6.69, 41.96], [9.67, 5.57, 40.2], [7.74, 6.69, 39.51], [7.74, 4.46, 37.98], [9.67, 5.57, 36.45], [7.74, 6.69, 35.77], [9.69, 5.58, 33.92], [3.87, 0.03, 33.33], [7.74, 4.46, 31.6], [9.66, 5.56, 30.25], [7.74, 6.67, 29.44]], "relaxed_positions_A": [[1.93, 1.12, 7.35], [3.77, 2.18, 8.25], [5.79, 5.69, 8.25], [7.82, 2.18, 8.24], [9.66, 5.58, 8.08], [11.44, 6.61, 9.12], [9.66, 3.51, 9.12], [7.87, 6.61, 9.12], [5.79, 3.35, 8.77], [5.79, 3.35, 11.24], [7.73, 6.69, 11.46], [9.66, 3.35, 11.46], [11.58, 6.69, 11.46], [1.93, 1.12, 12.19], [3.86, 4.46, 12.19], [5.8, 1.12, 12.19], [7.73, 4.46, 12.19], [7.73, 4.46, 14.55], [5.8, 1.12, 14.55], [3.86, 4.46, 14.55], [1.93, 1.12, 14.55], [3.86, 2.23, 15.34], [5.8, 5.58, 15.34], [7.73, 2.23, 15.34], [9.66, 5.58, 15.34], [9.66, 5.58, 17.71], [7.73, 2.23, 17.71], [5.8, 5.58, 17.71], [3.86, 2.23, 17.71], [5.8, 3.35, 18.49], [7.73, 6.69, 18.49], [1.93, 3.35, 18.49], [3.86, 6.69, 18.49], [0.0, 0.0, 20.86], [1.93, 3.35, 20.86], [7.73, 6.69, 20.86], [5.8, 3.35, 20.86], [7.73, 4.46, 21.65], [5.8, 1.12, 21.65], [3.86, 4.46, 21.65], [1.93, 1.12, 21.65], [1.92, 1.11, 24.01], [3.86, 4.48, 24.01], [5.81, 1.11, 24.01], [7.73, 4.46, 24.04], [9.67, 5.58, 24.85], [7.73, 2.22, 24.85], [5.79, 5.58, 24.85], [3.86, 2.23, 24.71], [3.87, 2.23, 27.08], [5.64, 5.67, 27.2], [7.73, 2.04, 27.2], [9.82, 5.67, 27.2], [9.58, 3.39, 27.63], [7.73, 6.59, 27.63], [5.88, 3.4, 27.63], [7.73, 2.23, 46.42], [5.8, 3.35, 45.75], [5.81, 1.11, 44.19], [7.73, 2.23, 42.67], [5.8, 3.34, 41.97], [7.73, 2.23, 40.2], [5.8, 3.34, 39.52], [5.8, 1.11, 37.99], [7.73, 2.23, 36.46], [5.8, 3.34, 35.78], [7.73, 2.2, 33.93], [5.77, 3.32, 33.31], [5.58, 1.24, 31.79], [7.73, 2.24, 30.24], [5.81, 3.35, 29.47], [3.87, 2.23, 46.42], [1.94, 3.35, 45.75], [1.94, 1.11, 44.19], [3.87, 2.23, 42.67], [1.94, 3.34, 41.97], [3.87, 2.23, 40.2], [1.94, 3.34, 39.52], [1.94, 1.11, 37.99], [3.87, 2.23, 36.46], [1.94, 3.34, 35.78], [3.87, 2.23, 34.09], [1.97, 3.32, 33.31], [2.16, 1.24, 31.79], [3.87, 2.23, 30.29], [9.66, 3.35, 29.47], [5.8, 5.58, 46.42], [3.87, 6.69, 45.75], [3.87, 4.45, 44.19], [5.8, 5.58, 42.67], [3.87, 6.69, 41.97], [5.8, 5.57, 40.2], [3.87, 6.69, 39.52], [3.87, 4.46, 37.99], [5.8, 5.57, 36.46], [3.87, 6.69, 35.78], [5.78, 5.59, 33.93], [3.87, 6.69, 33.21], [3.87, 4.21, 31.79], [5.81, 5.57, 30.24], [3.87, 6.69, 30.5], [9.66, 5.58, 46.42], [7.73, 6.69, 45.75], [7.74, 4.45, 44.19], [9.66, 5.58, 42.67], [7.73, 6.69, 41.97], [9.66, 5.57, 40.2], [7.73, 6.69, 39.52], [7.73, 4.46, 37.99], [9.66, 5.57, 36.46], [7.73, 6.69, 35.78], [9.69, 5.59, 33.93], [3.87, 0.04, 33.31], [7.73, 4.46, 31.63], [9.65, 5.57, 30.23], [7.73, 6.68, 29.47]], "largest_force_eV_per_A": 0.021}, "notes_on_the_results": {"warnings": ["AlP's bare levels, and so the dipole, are those of its partly filled plane, and may be far from a real surface's. So may the line-up, where the crystals hardly bond."]}, "run_times": ["structure search with the learned potential PET-MAD and D3 (116 atoms): 181 s on 16 vCPUs (Intel Xeon).", "r²SCAN+rVV10 potentials and edges of a bulk crystal in our DFT code, 2 runs (2 to 5 atoms): 6 to 12 s each on 16 vCPUs (AMD EPYC).", "HSE06 band edges of a bulk crystal in our DFT code, 2 runs (2 to 5 atoms): 4 to 7 s each on 16 vCPUs (AMD EPYC).", "r²SCAN+rVV10 relaxation of a slab in our DFT code, 3 runs (56 to 116 atoms): 62 to 760 s each on 16 vCPUs (AMD EPYC, Intel Xeon).", "r²SCAN+rVV10 single point of a slab in our DFT code, 3 runs (56 to 116 atoms): 17 to 108 s each on 16 vCPUs (AMD EPYC)."]}